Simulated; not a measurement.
{"formula": "LiBaPd2Ge2", "space_group": "P-3m1", "property": "plasma frequency and Fermi velocity", "method": {"name": "r²SCAN", "program": "The DFT code and BoltzTraP2 26.3.1", "known_error": "In our tests on 28 metals, its plasma frequencies missed the measured ones by 13% in the median and were mostly too high, most of all in the magnets Fe and FeSn, at 1.7 and 2.6 times the measured."}, "notes": ["BoltzTraP2 interpolated the bands from 202 irreducible k-points. The sums over the Fermi surface are at 300 K, without spin–orbit coupling. The plasma frequency is Drude's, unscreened. All electrons are taken to have one mean free path λ, which isn't calculated. Correlations that make electrons heavier are left out."], "values": {"plasma_frequency_eV": 4.54, "rms_fermi_velocity_1e5_m_per_s": 6.05, "resistivity_times_mean_free_path_1e-16_ohm_m2": 16.9, "lowest_plasma_frequency_eV": 2.82, "highest_plasma_frequency_eV": 5.19, "resistivity_times_mean_free_path_along_best_axis_1e-16_ohm_m2": 13.8, "resistivity_times_mean_free_path_along_worst_axis_1e-16_ohm_m2": 30.7}, "structure": {"cell": {"a": 4.333, "c": 7.644}, "sites": [["Li", "1a", 0, 0, 0], ["Ba", "1b", 0, 0, 0.5], ["Pd", "2d", "1/3", "2/3", 0.1256], ["Ge", "2d", "1/3", "2/3", 0.8027]], "relaxed_in": "r²SCAN", "starting_structure": "a guess, made by putting other elements into another crystal's structure, and relaxing or resizing it with learned potentials"}, "ground_state": {"method": "r²SCAN", "program": "dft", "energy_above_hull_meV_per_atom": 0, "magnetic_order": "none"}, "notes_on_the_results": {"notes": ["The plasma frequency is 5.19 eV in the ab plane and 2.82 along c, with a root mean square of 4.54. On their own k-mesh, these sums have 0.45 states per eV and atom at the Fermi level.", "The resistivity times λ is 13.8 × 10⁻¹⁶ Ω m² in the ab plane and 30.7 along c, with a harmonic mean of 16.9."]}, "run_times": {"this_property": ["r²SCAN single point with band energies, 2 runs (6 atoms, 405 k-points): 15 s (bands at 76 k-points) and 16 s (bands at 202 k-points) on 4 vCPUs (Intel Xeon).", "r²SCAN single point with band energies (6 atoms, 405 k-points, bands at 320 k-points): 15 s on 16 vCPUs (Intel Xeon).", "BoltzTraP2, band interpolation and Boltzmann transport, 2 runs (6 atoms, 5 bands): 9 s (76 irreducible k-points) and 15 s (202 irreducible k-points) on 4 vCPUs (Intel Xeon).", "Together these used 7.7 vCPU-minutes."]}}